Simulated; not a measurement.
{"formula": "Y2Ni4GeSb3", "space_group": "P-4m2", "property": "plasma frequency and Fermi velocity", "method": {"name": "r²SCAN", "program": "The DFT code and BoltzTraP2 26.3.1", "known_error": "In our tests on 28 metals, its plasma frequencies missed the measured ones by 13% in the median and were mostly too high, most of all in the magnets Fe and FeSn, at 1.7 and 2.6 times the measured."}, "notes": ["BoltzTraP2 interpolated the bands from 1792 irreducible k-points. The sums over the Fermi surface are at 300 K, without spin–orbit coupling. The plasma frequency is Drude's, unscreened. All electrons are taken to have one mean free path λ, which isn't calculated. Correlations that make electrons heavier are left out."], "structure": {"cell": {"a": 4.279, "c": 9.962}, "sites": [["Y", "2g", 0, 0.5, 0.2501], ["Ni", "1a", 0, 0, 0], ["Ni", "1b", 0.5, 0.5, 0], ["Ni", "2g", 0, 0.5, 0.6205], ["Ge", "1c", 0.5, 0.5, 0.5], ["Sb", "1d", 0, 0, 0.5], ["Sb", "2g", 0, 0.5, 0.8674]], "relaxed_in": "r²SCAN", "starting_structure": "a guess, made by putting other elements into a known structure and scaling its cell"}, "values": {"plasma_frequency_eV": 3.93, "rms_fermi_velocity_1e5_m_per_s": 4.7, "resistivity_times_mean_free_path_1e-16_ohm_m2": 16.2, "lowest_plasma_frequency_eV": 3.0, "highest_plasma_frequency_eV": 4.32, "resistivity_times_mean_free_path_along_best_axis_1e-16_ohm_m2": 13.6, "resistivity_times_mean_free_path_along_worst_axis_1e-16_ohm_m2": 25.9}, "ground_state": {"method": "r²SCAN", "program": "dft", "energy_above_hull_meV_per_atom": 63, "magnetic_order": "none"}, "notes_on_the_results": {"notes": ["The plasma frequency is 4.32 eV in the ab plane and 3.00 along c, with a root mean square of 3.93. On their own k-mesh, these sums have 0.49 states per eV and atom at the Fermi level.", "The resistivity times λ is 13.6 × 10⁻¹⁶ Ω m² in the ab plane and 25.9 along c, with a harmonic mean of 16.2."]}, "run_times": {"this_property": ["r²SCAN single point with band energies (10 atoms, 256 k-points, bands at 50 k-points): 30 s on 4 vCPUs (AMD EPYC).", "r²SCAN single point with band energies, 9 runs (10 atoms, 256 k-points): from 12 s (bands at 126 k-points) to 38 s (bands at 896 k-points) on 16 vCPUs (AMD EPYC), summing to 4.0 min.", "BoltzTraP2, band interpolation and Boltzmann transport, 5 runs (10 atoms, 5 bands): from 4 s (50 irreducible k-points) to 21 s (1,792 irreducible k-points) on 4 vCPUs (Intel Xeon), summing to 42 s.", "Together these used 68 vCPU-minutes."]}}